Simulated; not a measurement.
{"formula": "Sc12Pt6Bi", "space_group": "Im-3", "property": "Bader charges", "method": {"name": "r²SCAN, with Bader's analysis of the density", "program": "our DFT code", "known_error": "In our tests on over 100 crystals, our DFT code's and VASP's mean charges of an element differed by 0.01 e in the median, and by about 0.3 e at most, in perchlorates, where our DFT code's match a calculation with all the electrons."}, "notes": ["A Bader charge is not an oxidation state: in a salt it's usually smaller, and in an alloy it also counts how the atoms share the space.", "Our own script averages the atoms' charges, and gives any maximum of the density on a bond between two like atoms of a non-metal or metalloid to those atoms.", "Electrons between the atoms, as in an electride, count as an atom's unless the density has a maximum there.", "The values leave out spin–orbit coupling."], "values": {"mean_charges_e": {"Sc": 1.31, "Pt": -2.23, "Bi": -2.19}, "mean_basin_volumes_Å3": {"Sc": 14.7, "Pt": 31.2, "Bi": 43.5}, "electrons_outside_the_atoms_per_formula_unit": 0.11}, "structure": {"cell": {"a": 9.347}, "sites": [["Sc", "24g", 0, 0.1836, 0.2961], ["Pt", "12e", 0.144, 0, 0.5], ["Bi", "2a", 0, 0, 0]], "relaxed_in": "r²SCAN", "starting_structure": "a guess, made by putting other elements into a known structure and scaling its cell"}, "ground_state": {"method": "r²SCAN", "program": "our DFT code", "energy_above_hull_meV_per_atom": 142, "magnetic_order": "none"}, "notes_on_the_results": {"notes": ["The density has maxima away from the nuclei, whose 0.11 electrons per formula unit belong to no atom."]}, "run_times": {"this_property": ["Our DFT code, r²SCAN single point with Bader charges (19 atoms, 6×6×6 k-mesh): 64 s on 4 vCPUs (Intel Xeon)."]}}